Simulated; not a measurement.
{"formula": "MgMnSb", "space_group": "Pnma", "property": "orbital make-up of the electronic states", "method": {"name": "r²SCAN, with Löwdin's projections of the states", "program": "our DFT code", "known_error": "In our tests on 61 crystals, our DFT code and VASP agreed within 0.05 eV on a centre and 1 point on a share nine times in ten, but another choice of orbitals often changes a share by 10 to 60% of itself, and typically moves a centre by 0.1 eV, or by 0.3 for an early metal's d and 0.7 for a metal's p."}, "notes": ["Our DFT code projects the states on free atoms' orbitals, made orthogonal by Löwdin's method, and our own script averages over energy, so counts and shares are approximate.", "A shell's centre is the mean energy of the middle 80% of its filled states, over all its element's atoms, and its marks are the means around their 10% and 90% points. Its count includes its share of the bonds, so a formally empty shell has one too.", "Energies are from the Fermi level, and states are counted down to −12 eV, or −17 for Sb 5s and Sb 5p. A shell may have gaps between its marks, so its centre is a mean and needn't be a level. Weight in a distant band can pull a mark far out, and the centre too.", "Densities of states are of both spins, and are converged to about 5%, except beside narrow peaks and in dips. Those at the Fermi level are averaged over about 0.1 eV, so beside a steep edge they take in its tail.", "The rest of the states lies in shells that aren't named, such as most elements' outer s, or in no orbital, as between the atoms. Most metals' empty p shells aren't projected on, so their neighbours' counts and shares take in part of that weight.", "These states are calculated without spin–orbit coupling, which would split Sb 5p.", "The remaining notes are on the crystal's structure and ground state.", "r²SCAN can give a metal moments that are too large, or that the real one lacks, and can choose the wrong order.", "r²SCAN's large moments on Mn made several metals' volumes over 5% too large in our tests."], "values": {"filled_shells": {"Mn 3d": {"electrons_per_atom": 5.7, "centre_eV": -3.21, "lower_mark_eV": -4.6, "upper_mark_eV": -1.3}, "Sb 5s": {"electrons_per_atom": 1.7, "centre_eV": -10.45, "lower_mark_eV": -11.2, "upper_mark_eV": -7.1}, "Sb 5p": {"electrons_per_atom": 4.6, "centre_eV": -3.7, "lower_mark_eV": -5.8, "upper_mark_eV": -1.5}}, "states_at_the_fermi_level_per_eV_per_atom": 0.46, "mean_states_per_eV_per_atom_in_ranges_from_the_fermi_level": {"−1.5 to 0 eV": 0.32, "−0.3 to 0 eV": 0.29, "0 to 0.3 eV": 0.35, "0 to 1.5 eV": 0.6}, "shares_at_the_fermi_level_percent": {"Mn 3d": 67, "Sb 5p": 8, "Sb 5s": 1, "the rest": 25}, "states_at_the_fermi_level_per_eV_per_atom_of_its_element": {"Mn 3d": 0.92, "Sb 5s": 0.009, "Sb 5p": 0.11}}, "structure": {"cell": {"a": 7.547, "b": 4.299, "c": 7.773}, "sites": [["Mg", "4c", 0.0234, 0.25, 0.1938], ["Mn", "4c", 0.1118, 0.25, 0.5583], ["Sb", "4c", 0.2421, 0.25, 0.8878]], "relaxed_in": "r²SCAN", "starting_structure": "a guess, made by putting other elements into a known structure and scaling its cell"}, "ground_state": {"method": "r²SCAN", "program": "our DFT code", "energy_above_hull_meV_per_atom": 62, "magnetic_order": "antiferromagnetic"}, "notes_on_the_results": {"notes": ["Within 1.5 eV of the Fermi level the density of states, per eV and atom and averaged over about 0.1 eV, is highest (0.93) at +1.30 eV. Within 1.5 eV of the Fermi level it is lowest (0.11) at −0.30 eV."]}, "run_times": {"this_property": ["Our DFT code, r²SCAN single point with density of states (12 atoms, 200 k-points, 1,215-point k-mesh for the density of states, spin-polarised): 98 s on 16 vCPUs (AMD EPYC)."]}}